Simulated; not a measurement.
{"material": "amorphous Si₆₄Sc₂₇Y₉ oxide", "family": "silicate, aluminate and oxynitride glasses", "design": {"Al": 0, "Mg": 0, "Sr": 0, "La": 0, "Y": 9, "Sc": 27, "Ta": 0, "Ti": 0, "nitrogen": 0}, "nominal_atomic_percent": {"Si": 22.7, "Sc": 9.57, "Y": 3.19, "O": 64.54}, "method": "One small cell of this glass, which a learned potential quenched from the melt. r²SCAN in the DFT code relaxed the atoms without spin, in a cell whose volume the potential had set, and HSE06 was run on the result. A gap lies between a cell's highest filled and lowest empty levels at Γ, so tail and defect states count. The formation energy is from the elements' crystals and O₂ and N₂ molecules, with no correction. The quench is many orders of magnitude faster than any real melt's, and the glass has no hydrogen or pores, so a deposited film may be denser or lighter. This composition may crystallise or unmix when it is really melted.", "check_against_measurements": "None of these values has been checked against measurements.", "atoms_in_the_cell": {"O": 51, "Sc": 8, "Si": 18, "Y": 2}, "shows_crystalline_order": false, "formation_energy_ev_per_atom": -3.167, "r2scan_gap_ev": 4.778, "hse06_gap_ev": 6.118, "relaxation": {"converged": true, "steps": 8, "energy_change_ev": -0.122, "largest_force_left_ev_per_angstrom": 0.047}, "structure_from_the_learned_potential": {"cubic_cell_side_angstrom": 10.331, "positions_angstrom": {"O": [[0.948, 7.486, 1.465], [4.578, 5.504, 2.297], [1.783, 6.677, 7.888], [7.169, 4.649, 0.944], [6.75, 1.793, 0.2], [3.424, 4.198, 10.212], [9.574, 6.516, 7.141], [3.011, 9.646, 5.815], [5.591, 7.156, 0.489], [8.612, 5.19, 3.169], [10.204, 7.69, 9.356], [9.118, 3.109, 1.442], [3.239, 1.492, 0.565], [0.553, 5.524, 5.028], [7.021, 2.314, 5.624], [5.133, 3.967, 6.427], [7.47, 9.652, 9.889], [7.737, 7.824, 4.672], [3.661, 8.582, 8.424], [0.979, 2.906, 5.087], [5.274, 3.51, 3.944], [2.929, 4.609, 4.293], [6.552, 9.185, 2.048], [1.08, 2.891, 9.909], [0.593, 8.669, 6.814], [5.106, 6.187, 4.636], [2.2, 9.444, 0.225], [5.275, 0.1, 8.914], [8.779, 8.124, 1.185], [6.158, 8.023, 6.746], [3.148, 2.28, 8.55], [4.62, 1.435, 5.688], [7.524, 1.416, 8.144], [4.378, 6.152, 8.099], [5.439, 9.374, 4.669], [2.925, 6.852, 10.23], [9.565, 5.646, 0.708], [9.006, 4.1, 8.276], [8.739, 0.426, 1.562], [2.137, 4.208, 6.863], [3.587, 0.527, 3.499], [5.776, 3.989, 9.077], [0.8, 1.349, 2.101], [7.632, 10.111, 6.06], [0.719, 0.277, 5.055], [1.543, 0.584, 7.638], [9.214, 1.802, 3.753], [7.238, 6.231, 8.381], [7.769, 5.179, 6.103], [3.394, 8.346, 2.165], [9.411, 1.75, 6.39]], "Sc": [[7.508, 3.396, 9.672], [5.89, 5.972, 6.455], [5.216, 5.188, 0.394], [3.202, 0.191, 9.034], [4.013, 4.043, 8.071], [5.288, 7.685, 2.436], [2.45, 0.325, 1.972], [9.001, 6.185, 4.784]], "Si": [[4.157, 0.065, 4.903], [8.407, 5.452, 7.6], [8.626, 4.687, 1.67], [6.786, 8.828, 5.478], [10.266, 1.686, 4.944], [9.574, 1.682, 2.144], [5.492, 2.778, 5.379], [1.494, 9.945, 6.344], [3.143, 7.088, 8.622], [2.668, 2.782, 10.105], [6.664, 0.708, 9.399], [4.451, 4.938, 3.801], [1.67, 4.422, 5.298], [9.944, 7.215, 0.578], [7.867, 9.461, 1.201], [2.4, 7.986, 0.946], [7.83, 1.29, 6.536], [0.369, 7.442, 7.829]], "Y": [[0.731, 2.757, 7.842], [5.97, 8.101, 8.936]]}}, "structure_relaxed_by_dft": {"cubic_cell_side_angstrom": 10.331, "positions_angstrom": {"O": [[0.954, 7.536, 1.469], [4.597, 5.473, 2.307], [1.816, 6.701, 7.843], [7.201, 4.644, 0.867], [6.781, 1.816, 0.207], [3.394, 4.221, 10.208], [9.587, 6.528, 7.133], [3.024, 9.619, 5.822], [5.58, 7.1, 0.476], [8.539, 5.264, 3.119], [10.237, 7.683, 9.357], [9.138, 3.115, 1.498], [3.243, 1.542, 0.571], [0.509, 5.475, 4.991], [7.013, 2.335, 5.669], [5.109, 3.971, 6.422], [7.477, 9.651, 9.909], [7.745, 7.861, 4.647], [3.705, 8.595, 8.426], [0.984, 2.876, 5.138], [5.268, 3.486, 3.949], [2.919, 4.593, 4.294], [6.544, 9.144, 2.043], [1.041, 2.9, 9.914], [0.593, 8.681, 6.82], [5.094, 6.166, 4.636], [2.254, 9.475, 0.226], [5.302, 0.109, 8.926], [8.778, 8.106, 1.179], [6.156, 7.996, 6.73], [3.098, 2.308, 8.566], [4.61, 1.433, 5.701], [7.533, 1.427, 8.162], [4.385, 6.143, 8.113], [5.444, 9.4, 4.68], [2.89, 6.879, 10.198], [9.603, 5.641, 0.708], [8.993, 4.099, 8.222], [8.725, 0.417, 1.614], [2.133, 4.227, 6.858], [3.548, 0.528, 3.523], [5.737, 3.961, 9.07], [0.791, 1.337, 2.128], [7.599, 10.102, 6.098], [0.731, 0.26, 5.06], [1.589, 0.57, 7.634], [9.213, 1.799, 3.782], [7.251, 6.209, 8.404], [7.755, 5.247, 6.079], [3.414, 8.313, 2.153], [9.41, 1.713, 6.398]], "Sc": [[7.48, 3.413, 9.598], [5.861, 5.973, 6.453], [5.207, 5.137, 0.417], [3.235, 0.203, 9.042], [3.993, 4.031, 8.072], [5.284, 7.636, 2.4], [2.461, 0.371, 1.96], [8.989, 6.21, 4.734]], "Si": [[4.15, 0.065, 4.903], [8.414, 5.47, 7.578], [8.633, 4.687, 1.649], [6.773, 8.826, 5.475], [10.275, 1.666, 4.961], [9.567, 1.682, 2.177], [5.48, 2.775, 5.39], [1.512, 9.935, 6.34], [3.164, 7.103, 8.61], [2.628, 2.814, 10.115], [6.692, 0.716, 9.429], [4.442, 4.914, 3.812], [1.653, 4.413, 5.294], [9.967, 7.211, 0.578], [7.868, 9.443, 1.223], [2.412, 8.002, 0.93], [7.827, 1.285, 6.556], [0.389, 7.437, 7.825]], "Y": [[0.762, 2.75, 7.831], [5.993, 8.101, 8.935]]}}, "run_times": ["a learned potential's quench at 7 K/ps in LAMMPS, 4 melts to a run, 4 runs (398 to 403 atoms): 3,830 to 3,893 s each on 4 vCPUs (AMD EPYC).", "a learned potential's quench of 6 small cells in LAMMPS (79 atoms): 213 s on 4 vCPUs (AMD EPYC).", "r²SCAN relaxation, 6 runs (79 atoms): 26 to 75 s each on 16 vCPUs (Intel Xeon).", "r²SCAN single point, 6 runs (79 atoms): 6 to 10 s each on 16 vCPUs (Intel Xeon).", "HSE06 single point, 6 runs (79 atoms): 14 to 31 s each on 16 vCPUs (Intel Xeon)."]}